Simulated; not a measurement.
{"formula": "LaPtZnGe2", "space_group": "I-4m2", "property": "Bader charges", "method": {"name": "r²SCAN, with Bader's analysis of the density", "program": "our DFT code", "known_error": "In our tests on over 100 crystals, our DFT code's and VASP's mean charges of an element differed by 0.01 e in the median, and by about 0.3 e at most, in perchlorates, where our DFT code's match a calculation with all the electrons."}, "notes": ["A Bader charge is not an oxidation state: in a salt it's usually smaller, and in an alloy it also counts how the atoms share the space.", "Our own script averages the atoms' charges, and gives any maximum of the density on a bond between two like atoms of a non-metal or metalloid to those atoms.", "Electrons between the atoms, as in an electride, count as an atom's unless the density has a maximum there.", "The values leave out spin–orbit coupling."], "caution": "The crystal's structure or ground state is in some doubt; see the notes after the results.", "values": {"mean_charges_e": {"La": 1.53, "Pt": -1.1, "Zn": 0.3, "Ge": -0.37}, "mean_basin_volumes_Å3": {"La": 21.7, "Pt": 23.1, "Zn": 13.9, "Ge": 18.9}}, "structure": {"cell": {"a": 4.264, "c": 10.614}, "sites": [["La", "2a", 0, 0, 0], ["Pt", "2c", 0, 0.5, 0.25], ["Zn", "2d", 0, 0.5, 0.75], ["Ge", "4e", 0, 0, 0.3806]], "relaxed_in": "r²SCAN", "starting_structure": "a guess, made by putting other elements into a known structure and scaling its cell"}, "ground_state": {"method": "r²SCAN", "program": "our DFT code", "energy_above_hull_meV_per_atom": 38, "magnetic_order": "none"}, "notes_on_the_results": {"notes": ["The remaining notes are on the crystal's structure and ground state.", "The crystal lies 38 meV per atom above another structure of this formula, one built by analogy with a form of LaPtAuGe₂, in space group P4/nmm."]}, "run_times": {"this_property": ["Our DFT code, r²SCAN single point with Bader charges (5 atoms, 864 k-points): 26 s on 4 vCPUs (Intel Xeon)."]}}